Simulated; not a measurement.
{"formula": "Ta3CuAl2C", "space_group": "Fd-3m", "property": "Bader charges", "method": {"name": "r²SCAN, with Bader's analysis of the density", "program": "our DFT code", "known_error": "In our tests on over 100 crystals, our DFT code's and VASP's mean charges of an element differed by 0.01 e in the median, and by about 0.3 e at most, in perchlorates, where our DFT code's match a calculation with all the electrons."}, "notes": ["A Bader charge is not an oxidation state: in a salt it's usually smaller, and in an alloy it also counts how the atoms share the space.", "Our own script averages the atoms' charges, and gives any maximum of the density on a bond between two like atoms of a non-metal or metalloid to those atoms.", "Electrons between the atoms, as in an electride, count as an atom's unless the density has a maximum there.", "The values leave out spin–orbit coupling."], "values": {"mean_charges_e": {"Ta": 0.91, "Cu": -2.0, "Al": 0.67, "C": -2.09}, "mean_basin_volumes_Å3": {"Ta": 15.3, "Cu": 19.9, "Al": 11.0, "C": 11.0}}, "structure": {"origin_choice": 2, "cell": {"a": 11.651}, "sites": [["Ta", "48f", 0.4416, 0.125, 0.125], ["Cu", "16c", 0, 0, 0], ["Al", "32e", 0.2082, 0.2082, 0.2082], ["C", "16d", 0.5, 0.5, 0.5]], "relaxed_in": "r²SCAN", "starting_structure": "a guess, made by putting other elements into another crystal's structure, and relaxing or resizing it with learned potentials"}, "ground_state": {"method": "r²SCAN", "program": "our DFT code", "energy_above_hull_meV_per_atom": 0, "magnetic_order": "none"}, "run_times": {"this_property": ["Our DFT code, r²SCAN single point with Bader charges (28 atoms, 6×6×6 k-mesh): 1.7 min on 4 vCPUs (AMD EPYC)."]}}